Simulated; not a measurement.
{"material": "Fm-3m LaAs(100) on I-42d CuAlTe₂(001)", "family": "junctions of semiconductors and insulators", "design": {"substrate": "CuAlTe2", "film": "LaAs", "fit": 1}, "method": "Our DFT code. r²SCAN+rVV10 with PAW at 480 eV and a dipole correction, on two stoichiometric slabs that meet at one interface, in vacuum. A metal's slab is about 12 Å thick, and another's about 18 to 22 Å, or less in the densest crystals. The learned potential PET-MAD, with D3, thins the strained film, relaxes each slab's far face, and searches the placings of a few stored endings. It moves a magnetic metal, and some other magnets, only as a whole, and those thin as a usual metal does. For up to three pairs of endings, DFT then relaxes up to 6 Å on each side of the interface, with the rest of the film rigid, and the same atoms of each slab alone. The values are those of the pair with the highest work of separation less the cost of its two cuts, which is the potential's less what the bare slabs gain in DFT. Band edges are the unstrained bulk crystals' in HSE06, plus spin–orbit shifts from r²SCAN in VASP where an element is as heavy as Cu (in a magnet, only with Se, Br, Te or I). They are lined up by the atoms' potentials in each slab's middle, and followed to the interface along any field there. Where a metal's carriers enter r²SCAN's own bands, they are read just behind the relaxed atoms. The crystals were relaxed once beforehand in VASP's r²SCAN+rVV10, and PET-MAD ranked their faces.", "check_against_measurements": {"summary": "The valence offsets were compared with published measurements on 103 pairs, whatever face was measured, and the conduction offsets on 40, many of them derived from measured gaps. They were 0.91 and 0.93 eV off (root mean square). Half of the valence offsets were within 0.38 eV, but 19 missed by over 1 eV, and the worst by 3.9 eV. Sorted afterwards, those with a face that is said to be made neutral by a partly filled plane, or with a warning of a field, did no better than predicting no change, and those with a gap of over 6 eV were about 1.2 eV off. The work and the dipole are unchecked. About a fifth of the library was added after this comparison: most of its magnets, ordered alloys and semimetals, every crystal of over 24 atoms, and those with Pr, Nd or a noble gas.", "properties": {"valence offset": {"bar": "missed, with a mean error in a change of 0.92 eV, against a bar of 0.35 and 1.76 for predicting no change", "least_change_taken_as_resolved": "0.95 eV"}, "conduction offset": {"bar": "missed, with a mean error in a change of 0.70 eV, against a bar of 0.35 and 1.42 for predicting no change", "least_change_taken_as_resolved": "0.95 eV"}}}, "known_limit": "Our DFT code often warns that a k-mesh, which is shifted off Γ, lacks the crystal's symmetry. For 107 bulk crystals with that warning, the HSE06 gaps were within 0.1 eV of VASP's. Its effect on the slabs is untested.", "no_result": "LaAs has no gap in HSE06 with spin–orbit coupling.", "run_times": ["structure search with the learned potential PET-MAD and D3 (60 atoms): 69 s on 16 vCPUs (AMD EPYC).", "r²SCAN+rVV10 potentials and edges of a bulk crystal in our DFT code, 2 runs (2 to 8 atoms): 5 to 8 s each on 16 vCPUs (AMD EPYC).", "HSE06 band edges of a bulk crystal in our DFT code, 2 runs (2 to 8 atoms): 5 to 17 s each on 16 vCPUs (AMD EPYC)."]}